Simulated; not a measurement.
{"material": "Fm-3m NiSi₂(111) on Pnma BaSi₂O₅(100)", "family": "metals on semiconductors and insulators", "design": {"substrate": "BaSi2O5", "film": "NiSi2", "fit": 1}, "method": "One abrupt interface between two stoichiometric slabs in vacuum, at 0 K, with the film strained to the substrate. Indices are on the axes of each space group's standard setting. Each crystal was relaxed beforehand in r²SCAN+rVV10 in VASP. The learned potential PET-MAD ranked its faces and endings, and with D3 chose the arrangement, and but for magnetic metals and some other magnets set the film's thinning and inner displacements and each slab's far face, which DFT holds as they are. r²SCAN+rVV10 in our DFT code (PAW, 480 eV, dipole correction) relaxed up to 6 Å on each side of the interface, and the same atoms of each slab alone, for up to three pairs of endings. The values are those of the pair with the highest work of separation less the cost of its two cuts, which is the potential's less what the bare slabs gain in DFT. Band edges are those of the unstrained bulk crystals in HSE06, plus any spin–orbit shift from r²SCAN in VASP, lined up by the atoms' potentials in each slab's middle, and followed to the interface along any field there.", "check_against_measurements": {"summary": "The barriers were compared with published measurements on 249 pairs, whatever face was measured and with a pair's two barriers related by its measured gap, and were 0.45 eV off for electrons and 0.53 for holes (root mean square), with the largest misses on wide gaps. Their differences between two substrates under one metal beat predicting none, though for electrons only narrowly without the gaps of over 5 eV, but those between two metals on one substrate didn't: they were 0.44 eV off against 0.38, though 70% of those measured at 0.2 eV or more had the right sign. The works were compared with those of 62 pairs, mostly from liquid drops on ceramics or glass and then raised by 28% (the median by which the solid metals' calculated surface energies exceed their liquids' measured surface tensions), and were 0.76 J/m² too high on average, most of all on nitrides, SiC and diamond, and their differences were worse than predicting none (1.04 against 0.54 J/m²). The dipole is unchecked. Where two metals' barriers were calculated to differ by 0.65 eV or more, the measured difference was typically a third of that, so a ranking of metals is the calculation's, and may not hold in real contacts. The 25 electron barriers that were calculated at 0.6 eV or less, with 1.5 eV or more for holes, were 0.5 eV too low on average. About a fifth of the library was added after this comparison: most of its magnets, ordered alloys and semimetals, every crystal of over 24 atoms, and those with Pr, Nd or a noble gas. Eleven electron barriers with those metals, seven of them Cr's, were then 0.77 eV off, or 0.43 without Cr on BN, which was 2.2 eV too low. Three more were stopped unfinished.", "properties": {"electron barrier": {"bar": "missed, with an error in a change of substrate of 0.63 eV, against a bar of 0.40 and 1.31 for predicting no change", "least_change_taken_as_resolved": "0.65 eV"}, "hole barrier": {"bar": "missed, with an error in a change of substrate of 0.80 eV, against a bar of 0.40 and 1.71 for predicting no change", "least_change_taken_as_resolved": "0.8 eV"}}, "failed": {"a barrier's change between two metals on one substrate": "an error of 0.44 eV, against a bar of 0.40 and 0.38 for predicting no change", "work of separation": "an error in a change of 1.04 J/m², against a bar of 0.45 and 0.54 for predicting no change"}}, "known_limit": "Against measurements of liquid metals on crystals with a gap, this method's works of separation did worse than predicting no change. They are those of ideal, clean faces, and can be many times the measured ones, above all on diamond, SiC and nitrides.", "warnings": ["Only those faces of BaSi₂O₅ that have small cells were tried, so it may have one of lower energy.", "Nothing tests how far the two crystals would react in time, or whether this interface could be grown. Other faces, endings or oxygen contents can give very different values."], "substrate": {"formula": "BaSi2O5", "space_group": "Pnma", "lattice_lengths_A": [13.518, 7.658, 4.581], "face": "(100)", "cells_in_the_ending": 1, "outer_planes_before_relaxing": "Ba, O₂ at 0.6 Å, Si₂O at 1.8 Å, O₂ at 2.4 Å", "on_the_relaxed_bare_face": "each element's outermost atom lies at a depth of 0.0 Å for Ba, 0.3 Å for O and 1.6 Å for Si", "hse06_gap_eV": 6.68, "r2scan_rvv10_gap_without_spin_orbit_coupling_eV": 5.45, "spin_orbit_coupling_included": true, "bare_ionisation_energy_eV": 6.08, "bare_electron_affinity_eV": -0.61}, "film": {"formula": "NiSi2", "space_group": "Fm-3m", "lattice_lengths_A": [5.375, 5.375, 5.375], "face": "(111)", "cells_in_the_ending": 1, "outer_planes_before_relaxing": "Si, Ni at 0.8 Å, Si at 1.6 Å", "on_the_relaxed_bare_face": "each element's outermost atom lies at a depth of 0.0 Å for Si and 0.7 Å for Ni", "note": "The lattice lengths are the unstrained crystal's, and the bare levels the strained film's.", "bare_work_function_eV": 4.82}, "fit": "8 cells of NiSi₂(111) on 3 of BaSi₂O₅(100), with [10-1] along [010], in 105.2 Å² and 240 atoms; the film is strained by +4.4% and +0.8% in the plane and −1.4% along its normal", "values": {"electron_barrier_eV": 4.84, "hole_barrier_eV": 1.84, "work_of_separation_J_per_m2": 0.25, "shortest_distance_across_A": 3.37, "interface_dipole_eV": 0.58}, "standard_errors": {}, "definitions": {"electron_barrier_eV": "The substrate's conduction edge less the Fermi level.", "hole_barrier_eV": "The Fermi level less the substrate's valence edge.", "work_of_separation_J_per_m2": "The energy to part the interface into two relaxed slabs, with the film still strained.", "shortest_distance_across_A": "The shortest distance between an atom of the substrate and one of the film.", "interface_dipole_eV": "How far joining raises the film's levels against the substrate's, from where a common vacuum level puts them."}, "search": ["the learned potential PET-MAD, with D3's dispersion, relaxed 32 placings, and has a work of separation of 0.32 J/m² for this one", "BaSi₂O₅ ends, before relaxing and in one cell of its face, in Ba, O₂ at 0.6 Å, Si₂O at 1.8 Å, O₂ at 2.4 Å", "NiSi₂ ends, before relaxing and in one cell of its face, in Si, Ni at 0.8 Å, Si at 1.6 Å"], "other_endings": [], "bonding": "shortest distance across 3.37 Å (Si–Ba, the film's atom first); contacts within 1.17 times their covalent radii and 0.7 Å of both atoms' shortest: Si–Ba 3.8 per nm² at 3.37–3.78 Å, Ni–Ba 1.0 per nm² at 3.87 Å", "structure": {"cell_A": [[0.0, 7.658, 0.0], [-13.742, 0.0, 0.0], [0.0, 0.0, 46.08]], "symbols": "Ba O O O Si Si O O O O Si Si O O O Ba Ba O O O Si Si O O O O Si Si O O O Ba Ba O O O Si Si O O O O Si Si O O O Ba Ba O O O Si Si O O O O Si Si O O O Ba Ba O O O Si Si O O O O Si Si O O O Ba Ba O O O Si Si O O O O Si Si O O O Ba Ba O O O Si Si O O O O Si Si O O O Ba Ba O O O Si Si O O O O Si Si O O O Ba Ba O O O Si Si O O O O Si Si O O O Ba Si Ni Si Si Ni Si Si Ni Si Si Ni Si Si Ni Si Si Ni Si Si Ni Si Si Ni Si Si Ni Si Si Ni Si Si Ni Si Si Ni Si Si Ni Si Si Ni Si Si Ni Si Si Ni Si Si Ni Si Si Ni Si Si Ni Si Si Ni Si Si Ni Si Si Ni Si Si Ni Si Si Ni Si Si Ni Si Si Ni Si Si Ni Si Si Ni Si Si Ni Si Si Ni Si Si Ni Si Si Ni Si", "substrate_atoms": 144, "positions_from_the_learned_potential_A": [[-5.9, 1.92, 6.96], [-7.98, 3.42, 7.31], [-7.98, 0.41, 7.31], [-8.96, 5.74, 8.28], [-8.51, 7.28, 8.56], [-8.51, 4.21, 8.56], [-5.28, 3.43, 9.09], [-5.28, 0.41, 9.09], [-7.57, 4.27, 9.92], [-7.57, 7.21, 9.91], [-6.24, 0.36, 10.42], [-6.24, 3.47, 10.42], [-6.68, 1.92, 10.69], [-5.66, 4.11, 11.74], [-5.66, 7.38, 11.74], [-8.17, 5.74, 12.31], [-5.58, 1.91, 13.48], [-8.08, 3.55, 14.05], [-8.08, 0.28, 14.05], [-7.01, 5.74, 15.07], [-7.49, 7.29, 15.37], [-7.49, 4.2, 15.37], [-6.17, 3.38, 15.86], [-6.17, 0.45, 15.86], [-8.46, 4.28, 16.68], [-8.46, 7.21, 16.68], [-5.2, 0.37, 17.18], [-5.2, 3.46, 17.18], [-4.72, 1.91, 17.47], [-5.79, 4.11, 18.49], [-5.79, 7.38, 18.49], [-7.87, 5.74, 19.06], [-5.87, 1.91, 20.24], [-7.99, 3.54, 20.77], [-7.97, 0.28, 20.78], [-8.98, 5.74, 21.8], [-8.54, 7.3, 22.1], [-8.55, 4.19, 22.1], [-5.29, 3.38, 22.61], [-5.29, 0.44, 22.63], [-7.58, 4.24, 23.41], [-7.58, 7.24, 23.42], [-6.25, 0.38, 23.97], [-6.24, 3.44, 23.95], [-6.71, 1.91, 24.23], [-5.71, 4.22, 25.21], [-5.72, 7.28, 25.25], [-8.19, 5.73, 25.58], [-1.32, 1.92, 6.96], [-3.4, 3.42, 7.31], [-3.4, 0.41, 7.31], [-4.38, 5.74, 8.28], [-3.93, 7.28, 8.56], [-3.93, 4.21, 8.56], [-0.7, 3.43, 9.09], [-0.7, 0.41, 9.09], [-2.99, 4.27, 9.92], [-2.99, 7.21, 9.91], [-1.66, 0.36, 10.42], [-1.66, 3.47, 10.42], [-2.1, 1.92, 10.69], [-1.08, 4.11, 11.74], [-1.08, 7.38, 11.74], [-3.58, 5.74, 12.31], [-1.0, 1.91, 13.48], [-3.5, 3.55, 14.05], [-3.5, 0.28, 14.05], [-2.43, 5.74, 15.07], [-2.91, 7.29, 15.37], [-2.91, 4.2, 15.37], [-1.59, 3.38, 15.86], [-1.59, 0.45, 15.86], [-3.88, 4.28, 16.68], [-3.88, 7.21, 16.68], [-0.62, 0.37, 17.18], [-0.62, 3.46, 17.18], [-0.14, 1.91, 17.47], [-1.21, 4.11, 18.49], [-1.21, 7.38, 18.49], [-3.29, 5.74, 19.06], [-1.29, 1.91, 20.24], [-3.41, 3.54, 20.77], [-3.41, 0.29, 20.79], [-4.4, 5.74, 21.81], [-3.97, 7.3, 22.11], [-3.97, 4.19, 22.1], [-0.71, 3.39, 22.61], [-0.72, 0.44, 22.61], [-3.0, 4.24, 23.41], [-3.0, 7.25, 23.42], [-1.66, 0.39, 23.96], [-1.65, 3.45, 23.95], [-2.12, 1.92, 24.23], [-1.13, 4.24, 25.21], [-1.11, 7.29, 25.22], [-3.63, 5.71, 25.55], [-10.48, 1.92, 6.96], [-12.56, 3.42, 7.31], [-12.56, 0.41, 7.31], [-13.54, 5.74, 8.28], [-13.09, 7.28, 8.56], [-13.09, 4.21, 8.56], [-9.86, 3.43, 9.09], [-9.86, 0.41, 9.09], [-12.15, 4.27, 9.92], [-12.15, 7.21, 9.91], [-10.82, 0.36, 10.42], [-10.82, 3.47, 10.42], [-11.26, 1.92, 10.69], [-10.24, 4.11, 11.74], [-10.24, 7.38, 11.74], [-12.75, 5.74, 12.31], [-10.16, 1.91, 13.48], [-12.66, 3.55, 14.05], [-12.66, 0.28, 14.05], [-11.59, 5.74, 15.07], [-12.07, 7.29, 15.37], [-12.07, 4.2, 15.37], [-10.75, 3.38, 15.86], [-10.75, 0.45, 15.86], [-13.04, 4.28, 16.68], [-13.04, 7.21, 16.68], [-9.78, 0.37, 17.18], [-9.78, 3.46, 17.18], [-9.3, 1.91, 17.47], [-10.37, 4.11, 18.49], [-10.37, 7.38, 18.49], [-12.45, 5.74, 19.06], [-10.46, 1.91, 20.24], [-12.55, 3.55, 20.79], [-12.57, 0.29, 20.77], [-13.55, 5.75, 21.82], [-13.13, 7.31, 22.1], [-13.11, 4.19, 22.11], [-9.88, 3.39, 22.61], [-9.87, 0.45, 22.6], [-12.16, 4.24, 23.44], [-12.15, 7.27, 23.41], [-10.8, 0.39, 23.95], [-10.81, 3.44, 23.97], [-11.25, 1.91, 24.25], [-10.26, 4.21, 25.23], [-10.26, 7.25, 25.2], [-12.79, 5.79, 25.57], [-8.64, 0.74, 39.12], [-10.91, 0.74, 38.39], [-9.74, 2.65, 37.71], [-10.93, 0.73, 36.11], [-9.77, 2.65, 35.35], [-8.6, 0.73, 34.64], [-9.76, 2.64, 33.05], [-8.59, 0.73, 32.33], [-10.86, 0.74, 31.59], [-8.62, 0.73, 29.96], [-10.9, 0.74, 29.31], [-9.74, 2.65, 28.56], [-5.21, 6.48, 39.12], [-7.48, 6.48, 38.39], [-6.31, 0.74, 37.71], [-7.5, 6.48, 36.11], [-6.33, 0.73, 35.35], [-5.16, 6.48, 34.64], [-6.33, 0.73, 33.04], [-5.16, 6.47, 32.33], [-7.43, 6.47, 31.56], [-5.19, 6.48, 29.97], [-7.46, 6.46, 29.28], [-6.29, 0.72, 28.55], [-8.64, 4.57, 39.12], [-10.91, 4.57, 38.39], [-9.74, 6.48, 37.71], [-10.93, 4.56, 36.11], [-9.77, 6.48, 35.35], [-8.6, 4.56, 34.64], [-9.76, 6.47, 33.05], [-8.59, 4.56, 32.33], [-10.86, 4.56, 31.59], [-8.62, 4.54, 29.97], [-10.9, 4.56, 29.32], [-9.75, 6.48, 28.65], [-5.21, 2.66, 39.12], [-7.48, 2.65, 38.39], [-6.31, 4.57, 37.71], [-7.5, 2.65, 36.11], [-6.33, 4.56, 35.35], [-5.16, 2.65, 34.64], [-6.33, 4.56, 33.04], [-5.17, 2.65, 32.33], [-7.43, 2.64, 31.56], [-5.19, 2.64, 29.97], [-7.46, 2.63, 29.28], [-6.27, 4.55, 28.59], [-1.77, 0.74, 39.12], [-4.04, 0.74, 38.39], [-2.87, 2.65, 37.71], [-4.06, 0.73, 36.11], [-2.9, 2.65, 35.35], [-1.73, 0.73, 34.64], [-2.9, 2.64, 33.05], [-1.73, 0.73, 32.34], [-4.0, 0.73, 31.59], [-1.75, 0.74, 30.0], [-4.03, 0.74, 29.31], [-2.85, 2.65, 28.57], [-12.08, 6.48, 39.12], [-0.61, 6.48, 38.39], [-13.18, 0.74, 37.71], [-0.62, 6.48, 36.11], [-13.2, 0.73, 35.35], [-12.03, 6.48, 34.64], [-13.2, 0.73, 33.05], [-12.03, 6.48, 32.34], [-0.56, 6.48, 31.61], [-12.05, 6.48, 30.0], [-0.57, 6.46, 29.34], [-13.17, 0.72, 28.59], [-1.77, 4.57, 39.12], [-4.04, 4.57, 38.39], [-2.87, 6.48, 37.71], [-4.06, 4.56, 36.11], [-2.9, 6.48, 35.35], [-1.73, 4.56, 34.64], [-2.9, 6.47, 33.05], [-1.73, 4.56, 32.34], [-4.0, 4.56, 31.59], [-1.75, 4.54, 30.0], [-4.02, 4.57, 29.3], [-2.83, 6.49, 28.69], [-12.08, 2.66, 39.12], [-0.61, 2.65, 38.39], [-13.18, 4.57, 37.71], [-0.62, 2.65, 36.11], [-13.2, 4.56, 35.35], [-12.03, 2.65, 34.64], [-13.2, 4.56, 33.05], [-12.03, 2.64, 32.34], [-0.56, 2.64, 31.61], [-12.06, 2.63, 29.99], [-0.59, 2.62, 29.33], [-13.18, 4.53, 28.69]], "relaxed_positions_A": [[-5.9, 1.92, 6.96], [-7.98, 3.42, 7.31], [-7.98, 0.41, 7.31], [-8.96, 5.74, 8.28], [-8.51, 7.28, 8.56], [-8.51, 4.21, 8.56], [-5.28, 3.43, 9.09], [-5.28, 0.41, 9.09], [-7.57, 4.27, 9.92], [-7.57, 7.21, 9.91], [-6.24, 0.36, 10.42], [-6.24, 3.47, 10.42], [-6.68, 1.92, 10.69], [-5.66, 4.11, 11.74], [-5.66, 7.38, 11.74], [-8.17, 5.74, 12.31], [-5.58, 1.91, 13.48], [-8.08, 3.55, 14.05], [-8.08, 0.28, 14.05], [-7.01, 5.74, 15.07], [-7.49, 7.29, 15.37], [-7.49, 4.2, 15.37], [-6.17, 3.38, 15.86], [-6.17, 0.45, 15.86], [-8.46, 4.28, 16.68], [-8.46, 7.21, 16.68], [-5.2, 0.37, 17.18], [-5.2, 3.46, 17.18], [-4.72, 1.91, 17.47], [-5.79, 4.11, 18.49], [-5.79, 7.38, 18.49], [-7.87, 5.74, 19.06], [-5.87, 1.91, 20.24], [-7.99, 3.54, 20.79], [-7.97, 0.28, 20.8], [-9.01, 5.74, 21.85], [-8.54, 7.3, 22.12], [-8.56, 4.19, 22.12], [-5.29, 3.37, 22.64], [-5.29, 0.45, 22.65], [-7.58, 4.25, 23.43], [-7.58, 7.23, 23.44], [-6.25, 0.39, 23.98], [-6.25, 3.43, 23.97], [-6.73, 1.91, 24.25], [-5.71, 4.21, 25.24], [-5.72, 7.28, 25.26], [-8.2, 5.73, 25.56], [-1.32, 1.92, 6.96], [-3.4, 3.42, 7.31], [-3.4, 0.41, 7.31], [-4.38, 5.74, 8.28], [-3.93, 7.28, 8.56], [-3.93, 4.21, 8.56], [-0.7, 3.43, 9.09], [-0.7, 0.41, 9.09], [-2.99, 4.27, 9.92], [-2.99, 7.21, 9.91], [-1.66, 0.36, 10.42], [-1.66, 3.47, 10.42], [-2.1, 1.92, 10.69], [-1.08, 4.11, 11.74], [-1.08, 7.38, 11.74], [-3.58, 5.74, 12.31], [-1.0, 1.91, 13.48], [-3.5, 3.55, 14.05], [-3.5, 0.28, 14.05], [-2.43, 5.74, 15.07], [-2.91, 7.29, 15.37], [-2.91, 4.2, 15.37], [-1.59, 3.38, 15.86], [-1.59, 0.45, 15.86], [-3.88, 4.28, 16.68], [-3.88, 7.21, 16.68], [-0.62, 0.37, 17.18], [-0.62, 3.46, 17.18], [-0.14, 1.91, 17.47], [-1.21, 4.11, 18.49], [-1.21, 7.38, 18.49], [-3.29, 5.74, 19.06], [-1.29, 1.91, 20.24], [-3.41, 3.55, 20.79], [-3.41, 0.29, 20.8], [-4.43, 5.74, 21.86], [-3.97, 7.3, 22.13], [-3.97, 4.19, 22.12], [-0.7, 3.38, 22.63], [-0.71, 0.46, 22.63], [-2.99, 4.24, 23.42], [-2.99, 7.25, 23.43], [-1.65, 0.4, 23.97], [-1.65, 3.44, 23.97], [-2.13, 1.92, 24.25], [-1.12, 4.24, 25.22], [-1.11, 7.28, 25.23], [-3.64, 5.72, 25.52], [-10.48, 1.92, 6.96], [-12.56, 3.42, 7.31], [-12.56, 0.41, 7.31], [-13.54, 5.74, 8.28], [-13.09, 7.28, 8.56], [-13.09, 4.21, 8.56], [-9.86, 3.43, 9.09], [-9.86, 0.41, 9.09], [-12.15, 4.27, 9.92], [-12.15, 7.21, 9.91], [-10.82, 0.36, 10.42], [-10.82, 3.47, 10.42], [-11.26, 1.92, 10.69], [-10.24, 4.11, 11.74], [-10.24, 7.38, 11.74], [-12.75, 5.74, 12.31], [-10.16, 1.91, 13.48], [-12.66, 3.55, 14.05], [-12.66, 0.28, 14.05], [-11.59, 5.74, 15.07], [-12.07, 7.29, 15.37], [-12.07, 4.2, 15.37], [-10.75, 3.38, 15.86], [-10.75, 0.45, 15.86], [-13.04, 4.28, 16.68], [-13.04, 7.21, 16.68], [-9.78, 0.37, 17.18], [-9.78, 3.46, 17.18], [-9.3, 1.91, 17.47], [-10.37, 4.11, 18.49], [-10.37, 7.38, 18.49], [-12.45, 5.74, 19.06], [-10.46, 1.91, 20.24], [-12.55, 3.55, 20.8], [-12.57, 0.29, 20.79], [-13.58, 5.75, 21.85], [-13.13, 7.3, 22.12], [-13.12, 4.19, 22.13], [-9.87, 3.38, 22.63], [-9.86, 0.46, 22.62], [-12.15, 4.25, 23.44], [-12.15, 7.25, 23.42], [-10.81, 0.39, 23.96], [-10.82, 3.44, 23.98], [-11.29, 1.91, 24.26], [-10.27, 4.2, 25.24], [-10.27, 7.26, 25.21], [-12.78, 5.78, 25.55], [-8.7, 0.73, 39.15], [-10.97, 0.73, 38.42], [-9.8, 2.65, 37.74], [-10.99, 0.73, 36.14], [-9.82, 2.64, 35.38], [-8.65, 0.73, 34.67], [-9.78, 2.64, 33.08], [-8.61, 0.73, 32.32], [-10.87, 0.73, 31.58], [-8.61, 0.74, 29.96], [-10.88, 0.74, 29.31], [-9.72, 2.65, 28.56], [-5.26, 6.48, 39.15], [-7.53, 6.48, 38.42], [-6.37, 0.73, 37.74], [-7.55, 6.47, 36.14], [-6.39, 0.73, 35.38], [-5.22, 6.47, 34.67], [-6.35, 0.73, 33.08], [-5.18, 6.47, 32.33], [-7.44, 6.47, 31.56], [-5.19, 6.48, 29.97], [-7.44, 6.47, 29.28], [-6.27, 0.72, 28.54], [-8.7, 4.56, 39.15], [-10.97, 4.56, 38.42], [-9.8, 6.48, 37.74], [-10.99, 4.56, 36.14], [-9.82, 6.47, 35.38], [-8.65, 4.56, 34.67], [-9.77, 6.47, 33.08], [-8.6, 4.55, 32.33], [-10.87, 4.56, 31.59], [-8.61, 4.55, 29.97], [-10.88, 4.56, 29.31], [-9.74, 6.48, 28.65], [-5.26, 2.65, 39.15], [-7.53, 2.65, 38.42], [-6.37, 4.56, 37.74], [-7.55, 2.64, 36.14], [-6.39, 4.56, 35.38], [-5.22, 2.64, 34.67], [-6.35, 4.56, 33.08], [-5.18, 2.64, 32.32], [-7.44, 2.64, 31.56], [-5.18, 2.64, 29.96], [-7.44, 2.64, 29.27], [-6.26, 4.55, 28.58], [-1.83, 0.73, 39.15], [-4.1, 0.73, 38.42], [-2.93, 2.65, 37.74], [-4.12, 0.73, 36.14], [-2.95, 2.64, 35.38], [-1.78, 0.73, 34.67], [-2.92, 2.64, 33.08], [-1.74, 0.73, 32.34], [-4.01, 0.73, 31.58], [-1.74, 0.74, 29.99], [-4.01, 0.73, 29.3], [-2.84, 2.64, 28.58], [-12.14, 6.48, 39.15], [-0.66, 6.48, 38.42], [-13.24, 0.73, 37.74], [-0.68, 6.47, 36.14], [-13.26, 0.73, 35.38], [-12.09, 6.47, 34.67], [-13.22, 0.73, 33.08], [-12.04, 6.47, 32.34], [-0.57, 6.47, 31.6], [-12.04, 6.48, 29.99], [-0.56, 6.47, 29.34], [-13.16, 0.73, 28.59], [-1.83, 4.56, 39.15], [-4.1, 4.56, 38.42], [-2.93, 6.48, 37.74], [-4.12, 4.56, 36.14], [-2.95, 6.47, 35.38], [-1.78, 4.56, 34.67], [-2.92, 6.47, 33.08], [-1.74, 4.55, 32.34], [-4.01, 4.56, 31.58], [-1.74, 4.54, 29.99], [-4.0, 4.56, 29.3], [-2.82, 6.49, 28.7], [-12.14, 2.65, 39.15], [-0.66, 2.65, 38.42], [-13.24, 4.56, 37.74], [-0.68, 2.64, 36.14], [-13.26, 4.56, 35.38], [-12.09, 2.64, 34.67], [-13.22, 4.56, 33.08], [-12.04, 2.64, 32.34], [-0.57, 2.64, 31.6], [-12.05, 2.63, 29.98], [-0.58, 2.63, 29.33], [-13.17, 4.53, 28.7]], "largest_force_eV_per_A": 0.069}, "run_times": ["structure search with the learned potential PET-MAD and D3 (240 atoms): 757 s on 16 vCPUs (AMD EPYC).", "r²SCAN+rVV10 potentials and edges of a bulk crystal in our DFT code (32 atoms): 9 s on 16 vCPUs (AMD EPYC).", "HSE06 band edges of a bulk crystal in our DFT code (32 atoms): 20 s on 60 vCPUs (Intel Xeon).", "r²SCAN+rVV10 relaxation of a slab in our DFT code, 3 runs (96 to 240 atoms): 76 to 412 s each on 16 vCPUs (AMD EPYC).", "r²SCAN+rVV10 single point of a slab in our DFT code, 3 runs (96 to 240 atoms): 47 to 259 s each on 16 vCPUs (AMD EPYC)."]}